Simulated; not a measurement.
{"formula": "SrTaF6", "space_group": "R-3m", "property": "orbital make-up of the electronic states", "method": {"name": "r²SCAN, with Löwdin's projections of the states", "program": "our DFT code", "known_error": "In our tests on 61 crystals, our DFT code and VASP agreed within 0.05 eV on a centre and 1 point on a share nine times in ten, but another choice of orbitals often changes a share by 10 to 60% of itself, and typically moves a centre by 0.1 eV, or by 0.3 for an early metal's d and 0.7 for a metal's p."}, "notes": ["Our DFT code projects the states on free atoms' orbitals, made orthogonal by Löwdin's method, and our own script averages over energy, so counts and shares are approximate.", "A shell's centre is the mean energy of the middle 80% of its filled states, over all its element's atoms, and its marks are the means around their 10% and 90% points. Its count includes its share of the bonds, so a formally empty shell has one too.", "What a shell has below the lowest energy that is counted, as in the 2s bands of N, O and F, is left out, so its count can be short.", "Energies are from the valence-band top, and states are counted down to −12 eV. A shell may have gaps between its marks, so its centre is a mean and needn't be a level. Weight in a distant band can pull a mark far out, and the centre too.", "The shares of the highest filled and the lowest empty state are means over any states that are degenerate with them. Those within 0.3 eV can differ, since a flatter band nearby can outweigh that state.", "The rest of the states lies in shells that aren't named, such as most elements' outer s, or in no orbital, as between the atoms. Most metals' empty p shells aren't projected on, so their neighbours' counts and shares take in part of that weight.", "The empty d shell of Sr is projected on for the shares, and not for the counts.", "The d shell of Sr is wide enough to take in part of the neighbours' states, so its weight in the filled states can be too high.", "These states are calculated without spin–orbit coupling, which would split Ta 5d.", "The remaining notes are on the crystal's structure and ground state.", "With spin–orbit coupling a gap in r²SCAN is usually too narrow, so it needn't be nearer the real one than the gap without.", "The magnetic orders were compared without spin–orbit coupling, which is strong on Ta, and can change which is lowest.", "r²SCAN can choose the wrong magnetic order, or give one to a crystal that really has none."], "caution": "The crystal's structure or ground state is in some doubt; see the notes after the results.", "structure": {"cell": {"a": 6.412, "c": 14.195}, "sites": [["Sr", "3a", 0, 0, 0], ["Ta", "3b", 0, 0, 0.5], ["F", "18h", 0.1536, 0.8464, 0.5711]], "relaxed_in": "r²SCAN", "starting_structure": "a guess, made by putting other elements into a known structure and scaling its cell"}, "values": {"filled_shells": {"Ta 5d": {"electrons_per_atom": 2.4, "centre_eV": -6.15, "lower_mark_eV": -9.2, "upper_mark_eV": 0.0}, "F 2p": {"electrons_per_atom": 5.6, "centre_eV": -7.33, "lower_mark_eV": -8.9, "upper_mark_eV": -6.4}}, "shares_within_0.3_eV_of_the_valence_band_top_percent": {"Ta 5d": 75, "F 2p": 17, "Sr 4d": 2, "the rest": 7}, "shares_within_0.3_eV_of_the_conduction_band_bottom_percent": {"Ta 5d": 78, "F 2p": 16, "Sr 4d": 3, "the rest": 3}, "shares_of_the_highest_filled_state_percent": {"Ta 5d": 76, "F 2p": 18, "Sr 4d": 1, "the rest": 6}, "shares_of_the_lowest_empty_state_percent": {"Ta 5d": 77, "F 2p": 13, "Sr 4d": 6, "the rest": 3}}, "ground_state": {"method": "r²SCAN", "program": "our DFT code", "energy_above_hull_meV_per_atom": 143, "magnetic_order": "antiferromagnetic", "kind_of_order_is_decided_in_this_method": false}, "notes_on_the_results": {"notes": ["The remaining notes are on the crystal's structure and ground state.", "The crystal's relaxation began in space group Fm-3m with 8 atoms in the primitive cell, and didn't keep that symmetry.", "The magnetic order is undecided, since the lowest states are too close to rank with confidence.", "The gap depends on the order: in r²SCAN and on the same k-points, another state, with a net moment of 1.0 μB per formula unit, has a gap that is 0.08 eV narrower.", "Without a U, the gap in r²SCAN of a compound with moments on an open d shell can be several times too narrow."]}, "run_times": {"this_property": ["Our DFT code, r²SCAN single point with density of states, 2 runs (16 atoms, 5×5×5 k-mesh, 11×11×11 k-mesh for the density of states, spin-polarised): 1.8 to 2.0 min each on 16 vCPUs (AMD EPYC).", "Of these, the runs added for the analysis of the shells (methods run: r²SCAN) used 29 vCPU-minutes.", "Of these, the runs added for the analysis of the band edges (methods run: r²SCAN) used 32 vCPU-minutes.", "A calculation may also rest on runs that weren't added for it."]}}